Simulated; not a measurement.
{"series": "Reactions of TaCl5 in the gas: insertion at Ta–Cl", "what_changes": "the other molecule", "about": "These values are gathered from the members' own records, and the series may have further members that aren't given here. A pair of members is compared in the methods that have both. The methods disagree on it if two put it in opposite orders, each by more than any stated margin, and it's otherwise too close to tell if one is within that margin. Signs are counted likewise. A percentage is null where the mean size is within the margin. Agreement between methods doesn't show that they're right.", "quantities": [{"quantity": "the reaction's enthalpy at 298 K, in kJ/mol", "methods_and_checks": ["Single points in def2-TZVPD in PySCF, on ωB97X-D3(BJ) structures (or in a few cases ωB97X-V's) that the learned potential OrbMol-v2 proposed, with harmonic thermal terms. Each is one reaction of free molecules in the gas, which was listed by rule, and the pair may react faster in another way. Against measurements on small molecules, ωB97M-V missed three of our five marks. Its reaction enthalpies are off by 7 kJ/mol on average (8%) in 27 cases with no transition metal, which passed, and by 20 (24%) in 14 with one, which missed. Its 16 rates of abstraction are off threefold on average, which passed. Its 12 other rates are off twentyfold, and their changes between like cases by 106%, which missed. The worst are its only two of transition metals: Ti(NMe2)4 with NH3 is ten million times too slow, for no known reason, and Fe(CO)4 with H2, which changes spin, 20,000 times too fast. Its 20 activation energies are off by 7 kJ/mol (42%), which missed. In that order CCSD(T), which lacks that Ti case, is off by 6%, 16%, elevenfold, eightfold and 21%. Four more cases have no calculated rate. Nearly all the rates are of silanes and germanes, and none is of Mo, W, Ru, Rh or Ir, nor of an exchange between centres, a silylation, an addition to an oxo or a transfer of O."], "members": [{"member": "TaCl5 + GeH2 → Ta(GeH2Cl)Cl4", "note": "Its own record has doubts.", "ωB97M-V": -141.7, "PW6B95-D3(BJ)": -148.0, "PBE0-D3(BJ)": -155.3, "r²SCAN-D4": -151.6}, {"member": "TaCl5 + SiCl2 → Ta(SiCl3)Cl4", "note": "Its own record has doubts.", "ωB97M-V": -106.9, "PW6B95-D3(BJ)": -116.5, "PBE0-D3(BJ)": -125.1, "r²SCAN-D4": -117.7}, {"member": "TaCl5 + SiH2 → Ta(SiH2Cl)Cl4", "note": "Its own record has doubts.", "ωB97M-V": -198.2, "PW6B95-D3(BJ)": -209.9, "PBE0-D3(BJ)": -215.7, "r²SCAN-D4": -210.9}, {"member": "TaCl5 + SiHCl → Ta(SiHCl2)Cl4", "note": "Its own record has doubts.", "ωB97M-V": -162.6, "PW6B95-D3(BJ)": -172.8, "PBE0-D3(BJ)": -180.5, "r²SCAN-D4": -175.0}], "agreement": {"margin": 4.0, "all methods": {"on_each_member's_sign": {"agree": 4, "disagree": 0}, "on_each_pair's_order": {"agree": 6, "disagree": 0}}, "PW6B95-D3(BJ) against ωB97M-V": {"on_each_member's_sign": {"agree": 4, "disagree": 0}, "on_each_pair's_order": {"agree": 6, "disagree": 0}, "mean_difference": -9.45, "mean_absolute_difference_as_percent_of_the_mean_size": 6.2, "mean_absolute_difference_in_changes_between_members_as_percent_of_their_mean_size": 5.7}, "PBE0-D3(BJ) against ωB97M-V": {"on_each_member's_sign": {"agree": 4, "disagree": 0}, "on_each_pair's_order": {"agree": 6, "disagree": 0}, "mean_difference": -16.8, "mean_absolute_difference_as_percent_of_the_mean_size": 11.0, "mean_absolute_difference_in_changes_between_members_as_percent_of_their_mean_size": 4.8}, "r²SCAN-D4 against ωB97M-V": {"on_each_member's_sign": {"agree": 4, "disagree": 0}, "on_each_pair's_order": {"agree": 6, "disagree": 0}, "mean_difference": -11.5, "mean_absolute_difference_as_percent_of_the_mean_size": 7.5, "mean_absolute_difference_in_changes_between_members_as_percent_of_their_mean_size": 3.4}}}]}